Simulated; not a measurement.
{"reaction": "MoH2(EtCp)2 + Si2H6 → MoH(EtCp)2(SiH3) + SiH4", "what": "Silylation in the gas: H on Mo changes places with SiH3 on the Si of Si2H6.", "abbreviations": {"EtCp": "ethylcyclopentadienyl, C7H9"}, "about": "One reaction of two uncharged molecules in the gas. The first is a precursor for atomic layer or chemical vapour deposition, a fragment of one or the product of its earlier exchanges, and the other a co-reactant, etchant, by-product or radical that it may meet. Such reactions run where doses overlap, and are only analogues of those on a surface. The reaction was listed by rule, so the same pair may react faster in another way, and its molecules may never have been made. Each is taken as a monomer, though some, such as BH3 and many of Al's, dimerise. Formulas show which atoms are joined, and no multiple bonds.", "method": {"program": "PySCF 2.15.1, in Gaussian basis sets with density fitting. Elements beyond Kr have scalar-relativistic core potentials, and lighter ones no relativity.", "search": "The learned potential OrbMol-v2 searched each molecule's shapes, conformers and spins. It sought the path from random guesses with the bonds half made, and by drawing the free molecules together, and followed each saddle down on both sides. Isomers of one complex are taken to interconvert freely.", "structures": "The lowest few forms of each molecule and the lowest path's saddles were relaxed in ωB97X-D3(BJ), in def2-TZVP with def2-SVP on C and H. So were that path's intermediates, and the reactants' complex and the deepest one where the potential binds them by over 34 kJ/mol, in one whole spin. That functional also gave the harmonic vibrations (by finite differences), the dipoles, the Mayer bond orders and the Hirshfeld charges, whose free atoms are spherical, spin-restricted Hartree–Fock ones.", "energies": "Single points on those structures in def2-TZVPD, with no counterpoise correction. ωB97M-V is the main method, and each molecule has the spin that is lowest in it. Open shells are unrestricted, and so is a singlet saddle, pair's complex or molecule with a partly filled d shell, where ωB97X-D3(BJ) finds that lower. Those states were tested for stability only in that functional, from which the others start. The d⁰ molecules of Cr, Ru and Os were tested too, unless a doubt says otherwise, but are taken as open shells only where all four functionals prefer that by 8 kJ/mol or more, since exact exchange favours it. Other singlet molecules are restricted and untested. r²SCAN has no exact exchange, and usually puts barriers too low. Spin–orbit coupling is left out, but for the levels of free O, OH and halogen atoms, which are from separate first-order PBE0 runs in our DFT code.", "thermal_terms": "Ideal gases at 1 bar, of rigid rotors with unscaled harmonic vibrations, each in one conformer. The entropy of modes under about 100 cm⁻¹ is damped by Grimme's formula. All the methods share these terms."}, "known_errors": ["Against measurements on small molecules, ωB97M-V missed three of our five marks. Its reaction enthalpies are off by 7 kJ/mol on average (8%) in 27 cases with no transition metal, which passed, and by 20 (24%) in 14 with one, which missed. Its 16 rates of abstraction are off threefold on average, which passed. Its 12 other rates are off twentyfold, and their changes between like cases by 106%, which missed. The worst are its only two of transition metals: Ti(NMe2)4 with NH3 is ten million times too slow, for no known reason, and Fe(CO)4 with H2, which changes spin, 20,000 times too fast. Its 20 activation energies are off by 7 kJ/mol (42%), which missed. In that order CCSD(T), which lacks that Ti case, is off by 6%, 16%, elevenfold, eightfold and 21%. Four more cases have no calculated rate. Nearly all the rates are of silanes and germanes, and none is of Mo, W, Ru, Rh or Ir, nor of an exchange between centres, a silylation, an addition to an oxo or a transfer of O.", "In 47 random cases with a rate, most of them small, a separate search from other random starts gave one over ten times higher in 1 (2%), by 300,000 times, and over ten times lower in 2.", "DFT refines only the potential's lowest saddle for a stage, unless that fails. "], "molecules": {"MoH2(EtCp)2": {"spin": "singlet", "reacting_bonds": ["Mo–H 1.67 Å, order 0.84"], "charges_e": ["Mo +0.35"], "dipole_D": 0.99, "symmetry_number": 1}, "Si2H6": {"spin": "singlet", "reacting_bonds": ["Si–Si 2.33 Å, order 0.95"], "charges_e": ["Si +0.20"], "dipole_D": 0.0, "symmetry_number": 6}, "MoH(EtCp)2(SiH3)": {"spin": "singlet", "reacting_bonds": ["Mo–Si 2.48 Å, order 0.90"], "charges_e": ["Mo +0.32"], "dipole_D": 3.56, "symmetry_number": 1}, "SiH4": {"spin": "singlet", "reacting_bonds": ["Si–H 1.48 Å, order 0.96"], "charges_e": ["Si +0.29"], "dipole_D": 0.0, "symmetry_number": 12}}, "reaction_enthalpy_at_298_K_kJ_mol": {"ωB97M-V": -49.6, "PW6B95-D3(BJ)": -51.1, "PBE0-D3(BJ)": -41.0, "r²SCAN-D4": -32.8, "range": "18.3 kJ/mol, 42% of their mean size", "signs": "agree"}, "of_which_zero_point_kJ_mol": 2.2, "reaction_entropy_at_298_K_J_mol_K": -32.4, "ωB97M-V_reaction_free_energy_at_1_bar_kJ_mol": {"100 °C": -37.4, "200 °C": -34.0, "300 °C": -30.5, "400 °C": -27.0}, "paths": [{"whole_spin": "singlet", "tries": 248, "path": "The lowest found, which DFT didn't confirm whole, so it has no rate. A lower one may exist.", "stages": [{"no_saddle_in_DFT": "The potential has one between the reactants' complex and the products' complex. Its run crashed, or ran out of time or memory."}]}], "run_times": ["search over shapes, conformers and spins, with the learned potential OrbMol-v2, 2 runs (35 to 38 atoms): 283 to 635 s each on 16 vCPUs (AMD EPYC, Intel Xeon).", "ωB97X-D3(BJ) relaxations and vibrations, and single points in four functionals, in PySCF, 2 runs (35 to 38 atoms): 4,807 to 7,896 s each on 16 vCPUs (AMD EPYC).", "search over shapes, conformers and spins, with the learned potential OrbMol-v2, 2 runs (5 to 8 atoms): 13 to 16 s each on 4 vCPUs (Intel Xeon).", "ωB97X-D3(BJ) relaxations and vibrations, and single points in four functionals, in PySCF, 2 runs (5 to 8 atoms): 24 to 60 s each on 4 vCPUs (AMD EPYC).", "search for a reaction's path, with the learned potential OrbMol-v2 (43 atoms): 3,128 s on 16 vCPUs (Intel Xeon).", "a saddle search in PySCF, with no result as it passed its time limit: 60,004 s on 32 vCPUs (Intel Xeon).", "a saddle search in PySCF, with no result as it passed its time limit: 60,004 s on 60 vCPUs (AMD EPYC).", "search for a reaction's path, with the learned potential OrbMol-v2 (43 atoms): 5,253 s on 32 vCPUs (AMD EPYC)."]}